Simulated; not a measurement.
{"property": "how strain changes a point defect's energies", "host": "monoclinic HfO2", "formula": "HfO2", "defect": "S on a site of O paired with W on a site of Hf", "symbol": "S_O–W_Hf", "method": "Plane-wave PAW DFT, in a supercell of 144 sites with one k-point away from Γ, Gaussian smearing of 0.01 eV and no symmetry, at 0 K and without vibrations, dispersion or spin–orbit coupling. Each charge starts from its own lowest site, structure and spin, which a search of many sites, rebonded shapes and random moves had found in r²SCAN and HSE06, without strain and with an older build. HSE06 relaxed the atoms to 0.005 eV/Å without strain, and to 0.01 at each strain of the series. DD-r²SCAN and r²SCAN each moved the atoms again, without strain. Each method has its own lattice and elastic constants, and its cutoff's middle is 510 eV in HSE06, 570 eV in DD-r²SCAN and 570 eV in r²SCAN. DD-r²SCAN is a dielectric-dependent global hybrid on r²SCAN, whose 22.0% of exact exchange is the inverse of r²SCAN's optical permittivity. Each relaxed cell was searched for lower electronic states, with an open shell's net spin held. A strained one starts from the unstrained structure and magnetic order, so another form may come lower under strain. Dipoles come from the stress less the perfect supercell's, averaged over the defect's own symmetry. Charged formation energies have Kumagai and Oba's correction, with r²SCAN's static permittivity and its slope in the strain. Their dipoles take the band edge's own slope, in place of the program's estimated offset.", "known_error": "Against measurements, and as a share of their mean size, HSE06 missed the volumes of 12 dopants in Si, Ge, GaAs and diamond by 20% on average, the pressure shifts of 16 levels in Si, Ge, GaAs and InP by 19%, and the traceless dipoles of 6 defects in Si and diamond by 26%, with every clear sign right. Most of those levels' shifts are largely the band's own. No other host was checked, and so no oxide or nitride.", "definitions": "Strain and stress are positive in tension. The conventional cell's a lies along x and its b in the plane of x and y, and tensors are listed as xx, yy, zz, yz, xz and xy. The elastic dipole is minus the formation energy's slope in the strain, with the atoms' chemical potentials fixed. The relaxation volume is that energy's slope in the pressure, where 1 Å³ is 6.24 meV/GPa. It's the crystal's change of volume at a fixed number of sites. An atom's listed neighbours are only its nearest, and may leave out bonds that are over about a tenth longer. A charged defect's values depend on where its electrons go, and have the Fermi level tied to the valence band's top unless they name the conduction band. Where a strain splits either edge, dipoles and slopes take its mean, while the series takes the highest valence state and the lowest conduction one. Under biaxial strain the crystal is a film on the named plane with a free face, and under uniaxial stress a bar along the named direction with free sides, both by linear elasticity. The values hold only for the printed form and its copies under the host's symmetry. Any form on an unlike site or along an unlike bond wasn't strained, though it can lie close in energy and have slopes of the other sign.", "notes": ["By the search it can also take the charge -4, -3, -1, +4, +6 and +8, at which it wasn't strained.", "All the methods share a supercell and k-point that needn't have the host's symmetry. Where an unpaired electron has nearly equal orbitals to choose from, that can pick one or turn the dipole."], "host_crystal": {"space_group": "P2_1/c", "a_b_c_Å": {"HSE06": [5.127, 5.174, 5.302], "DD-r²SCAN": [5.102, 5.164, 5.274], "r²SCAN": [5.113, 5.182, 5.295]}, "β_in_HSE06_degrees": 99.6, "volume_per_atom_Å3": {"HSE06": 11.56, "DD-r²SCAN": 11.42, "r²SCAN": 11.53}, "bulk_modulus_GPa": {"HSE06": 209, "DD-r²SCAN": 202, "r²SCAN": 195}, "elastic_constants_in_HSE06_GPa": {"C11": 358, "C12": 180, "C13": 107, "C15": 45, "C22": 421, "C23": 174, "C25": -9, "C33": 305, "C35": 2, "C44": 97, "C46": -11, "C55": 101, "C66": 141}, "band_gap_eV": {"HSE06": 5.72, "DD-r²SCAN": 6.59, "r²SCAN": 4.59}, "gap_under_pressure_meV_per_GPa": {"HSE06": 0.4, "DD-r²SCAN": 7.8, "r²SCAN": 5.4}, "dipole_to_add_per_unit_charge_for_the_conduction_band_in_HSE06_eV": [0.9, 1.7, -2.1, 0.0, -2.7, 0.0]}, "states": [{"charge": 2, "net_spin_μB": 0, "structure_in_HSE06": {"point_group_within_0.1_Å": "1", "in_words": "One W has 6 O at 1.84 to 2.16 Å and 1 S at 2.29 Å, and lies 0.27 Å from a site of Hf, which in the perfect crystal has 7 neighbours at a mean 2.15 Å. One S has 1 W at 2.29 Å, 2 Hf at 2.44 to 2.58 Å, 3 O at 2.58 to 2.63 Å and 1 Hf at 3.02 Å, and lies 0.76 Å from a site of O, which in the perfect crystal has 3 neighbours at a mean 2.08 Å. The host's other largest moves are O by 0.39 Å.", "nearest_atoms_Å": ["W -0.52 -1.02 0.08", "S 0.53 1.01 -0.10", "O 1.14 -1.81 0.21", "O -1.00 -2.30 -1.27", "O -1.42 -2.36 1.22", "O -1.95 0.14 0.94", "O -1.39 0.06 -1.55", "O 0.18 -0.46 2.05", "Hf 2.80 1.85 -0.39", "Hf 0.10 1.38 -2.62", "O 1.53 3.41 0.23", "Hf -0.76 1.30 2.61"]}, "Bader_charges_and_volumes_in_HSE06": "W +3.03 e and 9.0 Å³; S -0.97 e and 19.0 Å³; the perfect host's Hf +2.77 e and 9.8 Å³; the perfect host's O -1.39 e and 12.5 Å³", "elastic_dipole_eV": {"HSE06": [-1.1, 13.3, -2.4, -2.5, 2.8, 5.9], "DD-r²SCAN": [-2.3, 13.3, -5.3, -2.6, 3.4, 6.1], "r²SCAN": [-1.2, 13.3, -3.5, -2.7, 3.1, 6.0]}, "relaxation_volume_Å3": {"HSE06": -0.3, "DD-r²SCAN": -3.1, "r²SCAN": -1.8}, "relaxation_volume_with_the_Fermi_level_at_the_conduction_band_Å3": {"HSE06": -0.2, "DD-r²SCAN": -0.6, "r²SCAN": -0.1}, "slopes_of_the_formation_energy": {"meV_per_%_of_biaxial_strain": {"(0 0 1)": {"HSE06": -134, "DD-r²SCAN": -151, "r²SCAN": -144}}, "meV_per_%_of_strain_under_uniaxial_stress": {"[1 0 0]": {"HSE06": 72, "DD-r²SCAN": 91, "r²SCAN": 78}}}}, {"charge": 1, "net_spin_μB": 1, "structure_in_HSE06": {"point_group_within_0.04_Å": "1", "in_words": "One W has 4 O at 1.86 to 2.00 Å, 1 S at 2.27 Å and 2 O at 2.29 to 2.37 Å, and lies 0.30 Å from a site of Hf, which in the perfect crystal has 7 neighbours at a mean 2.15 Å. One S has 1 W at 2.27 Å, 3 Hf at 2.44 to 2.50 Å and 2 O at 2.61 to 2.70 Å, and lies 0.27 Å from a site of O, which in the perfect crystal has 4 neighbours at a mean 2.20 Å. The largest moments, in μB, are 0.73 on W.", "nearest_atoms_Å": ["W 0.24 0.80 0.76", "S -0.26 -0.81 -0.76", "O 1.30 2.11 -0.05", "O 0.89 1.25 2.55", "O 1.82 -0.43 0.92", "O -1.33 1.71 1.59", "O -0.95 1.71 -0.98", "O -0.94 -0.91 1.88", "Hf 0.67 -2.58 -2.15", "Hf -2.18 -2.03 0.22", "Hf -1.70 0.18 -2.55"]}, "Bader_charges_and_volumes_in_HSE06": "W +2.71 e and 10.0 Å³; S -1.03 e and 18.2 Å³", "elastic_dipole_eV": {"HSE06": [7.9, 16.5, 15.9, 5.9, 1.0, -2.8], "DD-r²SCAN": [7.6, 17.3, 15.3, 6.1, 1.5, -3.3], "r²SCAN": [7.9, 16.8, 15.1, 5.4, 1.4, -3.2]}, "relaxation_volume_Å3": {"HSE06": 9.7, "DD-r²SCAN": 9.4, "r²SCAN": 9.8}, "relaxation_volume_with_the_Fermi_level_at_the_conduction_band_Å3": {"HSE06": 9.7, "DD-r²SCAN": 10.6, "r²SCAN": 10.7}, "slopes_of_the_formation_energy": {"meV_per_%_of_biaxial_strain": {"(0 0 1)": {"HSE06": -94, "DD-r²SCAN": -99, "r²SCAN": -99}}, "meV_per_%_of_strain_under_uniaxial_stress": {"[1 0 0]": {"HSE06": 10, "DD-r²SCAN": 12, "r²SCAN": 8}}}}, {"charge": 0, "net_spin_μB": 2, "structure_in_HSE06": {"point_group_within_0.04_Å": "1", "in_words": "One W has 6 O at 2.07 to 2.18 Å and 1 S at 2.28 Å, and lies 0.24 Å from a site of Hf, which in the perfect crystal has 7 neighbours at a mean 2.15 Å. One S has 1 W at 2.28 Å, 2 Hf at 2.39 to 2.54 Å, 2 O at 2.66 to 2.71 Å and 1 Hf at 3.10 Å, and lies 0.69 Å from a site of O, which in the perfect crystal has 3 neighbours at a mean 2.08 Å. The host's other largest moves are O by 0.39 Å and O by 0.36 Å. The largest moments, in μB, are 1.47 on W.", "nearest_atoms_Å": ["W -1.06 0.41 0.14", "S 1.04 -0.43 -0.12", "O 0.10 2.03 -0.47", "O -0.22 0.91 1.96", "O -2.56 1.47 1.16", "O -2.06 1.34 -1.48", "O -1.55 -1.13 -1.28", "O -1.95 -1.20 1.30", "Hf 2.18 -2.51 -0.40", "Hf 1.61 -0.10 2.33", "O 3.15 -1.29 1.35", "O 1.47 -1.90 -2.42", "Hf 2.46 -0.18 -2.87"]}, "Bader_charges_and_volumes_in_HSE06": "W +2.36 e and 11.1 Å³; S -1.08 e and 19.6 Å³", "elastic_dipole_eV": {"HSE06": [6.8, 13.1, -4.7, 3.8, 1.9, -7.6], "DD-r²SCAN": [7.0, 13.3, -5.2, 3.7, 2.3, -7.7], "r²SCAN": [7.1, 13.0, -4.2, 3.6, 1.9, -7.3]}, "relaxation_volume_Å3": {"HSE06": 1.4, "DD-r²SCAN": 0.3, "r²SCAN": 1.0}, "slopes_of_the_formation_energy": {"meV_per_%_of_biaxial_strain": {"(0 0 1)": {"HSE06": -235, "DD-r²SCAN": -246, "r²SCAN": -235}}, "meV_per_%_of_strain_under_uniaxial_stress": {"[1 0 0]": {"HSE06": -15, "DD-r²SCAN": -9, "r²SCAN": -14}}}}], "levels": [{"transition": "(+2/+1)", "notes": ["These charges' lowest forms are different centres, on unlike sites, along unlike axes or with their parts exchanged. So this level and its shifts hold only if the defect can move from one to the other."], "above_the_valence_band_eV": {"HSE06": 2.72, "DD-r²SCAN": 3.18, "r²SCAN": 2.19}, "growth_of_its_distance_from_the_valence_band_meV_per_GPa": {"HSE06": 62, "DD-r²SCAN": 78, "r²SCAN": 72}, "growth_of_its_distance_from_the_conduction_band_meV_per_GPa": {"HSE06": -62, "DD-r²SCAN": -70, "r²SCAN": -67}}, {"transition": "(+1/0)", "notes": ["These charges' lowest forms are different centres, on unlike sites, along unlike axes or with their parts exchanged. So this level and its shifts hold only if the defect can move from one to the other."], "above_the_valence_band_eV": {"HSE06": 3.27, "DD-r²SCAN": 3.48, "r²SCAN": 2.54}, "growth_of_its_distance_from_the_valence_band_meV_per_GPa": {"HSE06": -52, "DD-r²SCAN": -57, "r²SCAN": -55}, "growth_of_its_distance_from_the_conduction_band_meV_per_GPa": {"HSE06": 52, "DD-r²SCAN": 65, "r²SCAN": 60}}], "agreement_of_the_methods": "Each of the defect's volumes and slopes has 3 methods. Of the 14 that aren't close to zero, they agree on every sign, and their range is a median 15% of the largest size. They agree on the order of the charges' volumes.", "series_in_HSE06": {"hydrostatic_pressure": {"volume_change_%": [-1.5, 0.0, 1.5], "pressure_GPa": [3.05, 0.0, -3.16], "band_gap_eV": [5.732, 5.718, 5.723], "charge_+2": {"change_in_formation_energy_meV": [-29, 0, -27], "the_same_at_the_conduction_band_meV": [-2, 0, -18], "mean_distance_from_W_to_its_4_nearest_O_Å": [1.938, 1.94, 1.942], "mean_distance_from_S_to_its_1_nearest_W_Å": [2.294, 2.293, 2.287]}, "charge_+1": {"change_in_formation_energy_meV": [175, 0, -200], "the_same_at_the_conduction_band_meV": [189, 0, -195], "mean_distance_from_W_to_its_4_nearest_O_Å": [1.955, 1.955, 1.955], "mean_distance_from_S_to_its_1_nearest_W_Å": [2.254, 2.265, 2.278]}, "charge_0": {"change_in_formation_energy_meV": [17, 0, -42], "mean_distance_from_W_to_its_6_nearest_O_Å": [2.107, 2.115, 2.124], "mean_distance_from_S_to_its_1_nearest_W_Å": [2.279, 2.282, 2.284]}, "(+2/+1)_between_different_centres_above_the_valence_band_eV": [2.927, 2.722, 2.549], "(+1/0)_between_different_centres_above_the_valence_band_eV": [3.116, 3.274, 3.433]}, "biaxial_strain_on_(0 0 1)": {"strain_%": [-2.0, -1.0, 0.0, 1.0, 2.0], "stress_GPa": [-8.91, -4.41, 0.0, 4.24, 8.28], "volume_change_per_unit_strain": 1.08, "band_gap_eV": [5.882, 5.782, 5.718, 5.67, 5.63], "rise_of_the_valence_top_beyond_its_mean_slope_meV": [-37, -8, 0, -7, -28], "charge_+2": {"change_in_formation_energy_meV": [193, 118, 0, -154, -342], "the_same_at_the_conduction_band_meV": [521, 245, 0, -250, -518], "mean_distance_from_W_to_its_4_nearest_O_Å": [1.929, 1.934, 1.94, 1.946, 1.951], "mean_distance_from_S_to_its_1_nearest_W_Å": [2.22, 2.264, 2.293, 2.319, 2.345]}, "charge_+1": {"change_in_formation_energy_meV": [130, 82, 0, -107, -242], "the_same_at_the_conduction_band_meV": [294, 145, 0, -155, -331], "mean_distance_from_W_to_its_4_nearest_O_Å": [1.941, 1.949, 1.955, 1.96, 1.961], "mean_distance_from_S_to_its_1_nearest_W_Å": [2.251, 2.258, 2.265, 2.273, 2.283]}, "charge_0": {"change_in_formation_energy_meV": [497, 240, 0, -231, -456], "mean_distance_from_W_to_its_6_nearest_O_Å": [2.103, 2.109, 2.115, 2.121, 2.126], "mean_distance_from_S_to_its_1_nearest_W_Å": [2.257, 2.269, 2.282, 2.296, 2.31]}, "(+2/+1)_between_different_centres_above_the_valence_band_eV": [2.66, 2.686, 2.722, 2.769, 2.822], "(+1/0)_between_different_centres_above_the_valence_band_eV": [3.641, 3.433, 3.274, 3.15, 3.06]}, "uniaxial_stress_along_[1 0 0]": {"strain_%": [-1.0, 0.0, 1.0], "stress_GPa": [-2.48, 0.0, 2.59], "volume_change_per_unit_strain": 0.49, "band_gap_eV": [5.737, 5.718, 5.7], "charge_+2": {"change_in_formation_energy_meV": [-76, 0, 62], "the_same_at_the_conduction_band_meV": [-39, 0, 26], "mean_distance_from_W_to_its_4_nearest_O_Å": [1.938, 1.94, 1.942], "mean_distance_from_S_to_its_1_nearest_W_Å": [2.294, 2.293, 2.293]}, "charge_+1": {"change_in_formation_energy_meV": [-12, 0, 5], "the_same_at_the_conduction_band_meV": [6, 0, -13], "mean_distance_from_W_to_its_4_nearest_O_Å": [1.954, 1.955, 1.957], "mean_distance_from_S_to_its_1_nearest_W_Å": [2.264, 2.265, 2.266]}, "charge_0": {"change_in_formation_energy_meV": [11, 0, -19], "mean_distance_from_W_to_its_6_nearest_O_Å": [2.114, 2.115, 2.116], "mean_distance_from_S_to_its_1_nearest_W_Å": [2.278, 2.282, 2.287]}, "(+2/+1)_between_different_centres_above_the_valence_band_eV": [2.786, 2.722, 2.666], "(+1/0)_between_different_centres_above_the_valence_band_eV": [3.298, 3.274, 3.25]}}, "run_times": ["HSE06 relaxation and search for lower states of the perfect supercell, in the DFT code (144 atoms): 42 s on one H200.", "HSE06 relaxation and search for lower states, in the DFT code, 3 runs (144 atoms): 41 to 50 s each on one H100.", "HSE06 relaxations and searches for lower states under strain of the perfect supercell, in the DFT code, 2 runs (144 atoms): 76 to 92 s each on one H200.", "HSE06 relaxations and searches for lower states under strain of the perfect supercell, in the DFT code (144 atoms): 138 s on one H100.", "HSE06 relaxations and searches for lower states under strain, in the DFT code, 3 runs (144 atoms): 277 to 315 s each on one H100.", "DD-r²SCAN relaxation and search for lower states of the perfect supercell, in the DFT code (144 atoms): 56 s on one H200.", "DD-r²SCAN relaxation and search for lower states, in the DFT code, 3 runs (144 atoms): 58 to 66 s each on one H100.", "r²SCAN relaxation and search for lower states of the perfect supercell, in the DFT code (144 atoms): 178 s on 16 vCPUs (AMD EPYC).", "r²SCAN relaxation and search for lower states, in the DFT code, 3 runs (144 atoms): 339 to 387 s each on 16 vCPUs (AMD EPYC 9755, Intel Xeon 6975P-C)."]}